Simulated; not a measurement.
{"property": "nucleation of a metal on a surface: a small cluster, flat against heaped", "metal": "Cu", "atoms": 5, "substrate": "Pt(111)", "series": ["Cu clusters on Pt(111), by the number of atoms", "Clusters of 5 atoms on Pt(111), by the metal", "Clusters of 5 Cu atoms, by the substrate"], "slab": "The slab was cut from the bulk crystal, and its lowest 32 atoms are held. Its cell has 64 atoms.", "method": "Plane-wave PAW DFT, with a dipole correction, a 3×3 k-mesh and 0.15 eV of Gaussian smearing, from which the energies are extrapolated to none. r²SCAN+rVV10 (cutoff 570 eV) chose the structures. RPBE (420 eV) and PBEsol (420 eV) relaxed those again wherever they give a value, with no wider search. Each of these has its own lattice constant. In the DFT code each final energy had a search for lower electronic states with collinear spins, which doesn't try every magnetic order. There is no spin–orbit, zero-point or thermal term, and no vibrations were calculated. The free atom is in each method's lowest state, which needn't be the real atom's.", "search": "The learned potentials PET-MAD-S v1.6.0 and PET-OMat-S v1.0.0 (with D3) relaxed 200 random, grown and altered starts, and any that split or came within 4.3 Å of its periodic image was dropped. r²SCAN+rVV10 at 450 eV on a 2×2 k-mesh shifted off Γ began to relax 17 of their low structures, and went on with 6, of which 3 had the full settings. A potential also chose some of the relaxations' steps, but every structure here ends on DFT's own forces (at most 0.06 eV/Å, or 0.08 in the other relaxed methods).", "definitions": "A cluster is heaped if an atom sits on top of others, or stands over 1.2 Å above one and clearly further from the slab, so an upright one counts. Any other is called flat, and can be tilted, puckered or even three-dimensional. Either may be a saddle. One under which a bond of the slab has parted counts apart, as reacted. Reactions, alloying and defects weren't searched for. But for their difference, the energies are of the lower of flat and heaped, and a positive binding is a gain.", "known_errors": "This method missed our own marks against measurements. In r²SCAN+rVV10, dimers' binding on metals had a median error of 47% (0.09 eV; always guessing the measured median gives 34%), too strong in 6 of 14, with the right sign in 10 of 11 changes over 0.1 eV. Lone atoms' binding, nearly all on metals, had a median error of 26% (0.53 eV; always guessing the measured median gives 15%), too strong in 21 of 26, with the right sign in 48 of 62 changes over 0.1 eV. Whether the flat cluster of six is the lower gave the observed wetting in 50 of 59 pairs, and wrongly said 'wets' in 9 and 'does not wet' in 0, while guessing that metals alone are wetted gets 50. No nitride, silica or passivated face was among these. A search of twice the effort from another seed, on 25 random pairs of this sort, ended over 0.1 eV lower for 8 of 129 structures and as much higher for 1 (by at most 1.2 eV, or 11% of that one's binding against free atoms). It found 6 forms that the first hadn't, and missed 3. With a denser mesh (and a metal one layer thicker) or a wider sheet, the binding per atom of 12 clusters of four against free atoms moved by at most 0.09 eV (2%). Heaped less flat moved by at most 0.11 eV (10% of its mean size), but for one case whose new search missed the lowest heap, by 2.0 eV.", "doubts": ["Some of these results are doubtful; see the notes after them."], "energies_eV": {"heaped less flat, for the whole cluster (positive if flat is lower)": {"r²SCAN+rVV10": 0.91, "RPBE": 0.61, "PBEsol": 0.85}, "binding per atom, against lone adatoms": {"r²SCAN+rVV10": 0.23, "RPBE": 0.15, "PBEsol": 0.26}, "binding of the last atom, against a lone adatom": {"r²SCAN+rVV10": 0.39, "RPBE": 0.27, "PBEsol": 0.42}, "energy per atom over the bulk metal": {"r²SCAN+rVV10": 0.18, "RPBE": 0.1, "PBEsol": 0.22}, "binding per atom, against free atoms": {"r²SCAN+rVV10": 3.96, "RPBE": 2.94, "PBEsol": 3.86}, "binding against two clusters, of 3 and 2 atoms": {"r²SCAN+rVV10": 0.6, "RPBE": 0.4, "PBEsol": 0.64}}, "agreement_on_the_sign": {"heaped less flat, for the whole cluster (positive if flat is lower)": "all 3 methods agree", "binding per atom, against lone adatoms": "all 3 methods agree"}, "structures_in_r²SCAN+rVV10": {"surface_cell_ang": [[11.1, 0.0], [5.55, 9.62]], "flat": {"shape": "planar", "raised_atoms": 0, "distances_between_neighbours_ang": [2.48, 2.48, 2.52, 2.52, 2.53, 2.58, 2.58], "each_atom's_nearest_in_the_slab_ang": ["Pt 2.47, Pt 2.49, Pt 2.60", "Pt 2.56, Pt 2.58, Pt 2.58", "Pt 2.51, Pt 2.55, Pt 2.58", "Pt 2.51, Pt 2.55, Pt 2.58", "Pt 2.47, Pt 2.49, Pt 2.60"], "heights_over_the_clean_slab's_highest_atom_but_H_ang": [1.92, 1.93, 1.92, 1.92, 1.92], "largest_move_of_a_slab_atom_but_H_ang": 0.14, "bader_charge_e": 1.17, "atoms'_Hirshfeld_moments_muB": [0.0, 0.0, 0.0, 0.0, 0.0], "moment_of_the_cell_muB": 0.0, "work_function_eV": 4.75, "binding_within_the_cluster_lifted_off_and_frozen_eV": 8.62, "binding_of_that_frozen_cluster_to_the_slab_eV": 11.18, "distance_to_its_periodic_image_ang": 6.0, "atoms_from_its_middle_ang": ["Cu 2.04 -1.80 0.00", "Cu 0.73 0.42 0.01", "Cu -1.75 0.45 0.00", "Cu -0.48 -1.74 0.00", "Cu -0.54 2.66 0.00"], "nearest_slab_atoms_ang": ["Pt 2.31 -0.25 -1.92", "Pt 0.93 2.13 -1.92", "Pt -2.03 2.11 -1.91", "Pt 0.81 -2.82 -1.91", "Pt -0.56 -0.32 -2.07", "Pt -3.38 -0.34 -1.84", "Pt -1.98 -2.76 -1.84", "Pt 3.63 -2.73 -1.83", "Pt -0.55 4.51 -1.83"]}, "heaped": {"shape": "three-dimensional", "raised_atoms": 1, "distances_between_neighbours_ang": [2.33, 2.33, 2.42, 2.52, 2.53, 2.53, 2.53, 2.56], "each_atom's_nearest_in_the_slab_ang": ["Pt 2.52, Pt 2.55, Pt 2.56", "Pt 2.52, Pt 2.54, Pt 2.56", "Pt 3.92", "Pt 2.52, Pt 2.57, Pt 2.57", "Pt 2.50, Pt 2.50, Pt 2.61"], "heights_over_the_clean_slab's_highest_atom_but_H_ang": [1.91, 1.91, 3.77, 1.96, 1.94], "largest_move_of_a_slab_atom_but_H_ang": 0.15, "bader_charge_e": 1.03, "atoms'_Hirshfeld_moments_muB": [0.0, 0.0, 0.0, 0.0, 0.0], "moment_of_the_cell_muB": 0.0, "work_function_eV": 4.58, "binding_within_the_cluster_lifted_off_and_frozen_eV": 8.62, "binding_of_that_frozen_cluster_to_the_slab_eV": 10.27, "distance_to_its_periodic_image_ang": 7.6, "atoms_from_its_middle_ang": ["Cu 0.74 1.05 -0.39", "Cu -0.54 -1.17 -0.39", "Cu -0.40 0.23 1.47", "Cu -1.79 1.03 -0.34", "Cu 1.98 -1.15 -0.36"], "nearest_slab_atoms_ang": ["Pt 0.78 -2.16 -2.29", "Pt 2.27 0.41 -2.29", "Pt -0.60 0.35 -2.45", "Pt -2.02 -2.10 -2.23", "Pt 0.81 2.81 -2.23", "Pt -3.41 0.34 -2.21", "Pt -1.99 2.78 -2.21", "Pt 3.58 -2.07 -2.20"]}}, "lone_adatom": {"binding_against_the_free_atom_eV": {"r²SCAN+rVV10": 3.73, "RPBE": 2.79, "PBEsol": 3.6}, "in_r²SCAN+rVV10": {"each_atom's_nearest_in_the_slab_ang": ["Pt 2.46, Pt 2.47, Pt 2.47"], "heights_over_the_clean_slab's_highest_atom_but_H_ang": [1.83], "largest_move_of_a_slab_atom_but_H_ang": 0.08, "bader_charge_e": 0.39, "atoms'_Hirshfeld_moments_muB": [0.0], "moment_of_the_cell_muB": 0.0, "work_function_eV": 5.26}}, "free_atom's_unpaired_electrons": {"r²SCAN+rVV10": 1.0, "RPBE": 1.0, "PBEsol": 1.0}, "bulk_metal_cohesive_energy_eV": {"r²SCAN+rVV10": 4.14, "RPBE": 3.04, "PBEsol": 4.08}, "clean_slab_in_r²SCAN+rVV10": {"work_function_eV": 5.83}, "other_runs": "Those of the lone adatom, the clean slab and the other references are in this pair's record of two atoms, and each smaller cluster's in its own.", "notes_on_the_results": {"doubts": ["The program questioned the state or energy of the lone adatom in r²SCAN+rVV10 (unconfirmed_nonmagnetic_state), the flat cluster of 4 in r²SCAN+rVV10 (unconfirmed_nonmagnetic_state), the heaped cluster of 4 in r²SCAN+rVV10 (unconfirmed_nonmagnetic_state), the flat cluster in r²SCAN+rVV10 (unconfirmed_nonmagnetic_state), the heaped cluster in r²SCAN+rVV10 (unconfirmed_nonmagnetic_state) and the clean slab in r²SCAN+rVV10 (unconfirmed_nonmagnetic_state)."]}, "run_times": ["search for a cluster's structures on the learned potential PET-MAD-S v1.6.0 (69 atoms): 354 s on 8 vCPUs (AMD EPYC).", "search for a cluster's structures on the learned potential PET-OMat-S v1.0.0 (69 atoms): 223 s on 8 vCPUs (AMD EPYC).", "r²SCAN+rVV10 points of a first look at a cluster (first steps chosen on PET-MAD-S v1.6.0, corrected to them), in the DFT code, 10 runs (69 atoms): 81 to 201 s each on 8 vCPUs (AMD EPYC, Intel Xeon).", "r²SCAN+rVV10 points of a first look at a cluster (first steps chosen on PET-OMat-S v1.0.0, corrected to them), in the DFT code, 7 runs (69 atoms): 82 to 157 s each on 8 vCPUs (AMD EPYC, Intel Xeon).", "r²SCAN+rVV10 points that relax a cluster (first steps chosen on PET-OMat-S v1.0.0, corrected to them), in the DFT code, 2 runs (69 atoms): 76 to 114 s each on 8 vCPUs (Intel Xeon).", "r²SCAN+rVV10 points that relax a cluster, with the search for lower states (first steps chosen on PET-OMat-S v1.0.0, corrected to them), in the DFT code, 2 runs (69 atoms): 2,313 to 2,357 s each on 16 vCPUs (AMD EPYC, Intel Xeon).", "r²SCAN+rVV10 points that relax a cluster, with the search for lower states (first steps chosen on PET-MAD-S v1.6.0, corrected to them), in the DFT code (69 atoms): 3,399 s on 16 vCPUs (Intel Xeon).", "RPBE points that relax a cluster, with the search for lower states (first steps chosen on PET-OMat-S v1.0.0, corrected to them), in the DFT code, 2 runs (69 atoms): 362 to 493 s each on 16 vCPUs (AMD EPYC, Intel Xeon).", "PBEsol points that relax a cluster, with the search for lower states (first steps chosen on PET-OMat-S v1.0.0, corrected to them), in the DFT code, 2 runs (69 atoms): 224 to 241 s each on 16 vCPUs (AMD EPYC).", "r²SCAN+rVV10 single points of a cluster lifted off its slab, with the search for lower states, in the DFT code, 2 runs (5 atoms): 71 to 87 s each on 8 vCPUs (AMD EPYC)."]}